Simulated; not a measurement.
{"formula": "CdB5O7F3", "space_group": "Cmc2_1", "property": "Bader charges", "method": {"name": "r²SCAN, with Bader's analysis of the density", "program": "our DFT code", "known_error": "In our tests on over 100 crystals, our DFT code's and VASP's mean charges of an element differed by 0.01 e in the median, and by about 0.3 e at most, in perchlorates, where our DFT code's match a calculation with all the electrons."}, "notes": ["A Bader charge is not an oxidation state: in a salt it's usually smaller, and in an alloy it also counts how the atoms share the space.", "Our own script averages the atoms' charges, and gives any maximum of the density on a bond between two like atoms of a non-metal or metalloid to those atoms.", "The remaining notes are on the crystal's structure and ground state.", "The gap in r²SCAN is typically 20 to 30% too narrow, by our tests."], "structure": {"cell": {"a": 9.914, "b": 8.341, "c": 7.779}, "sites": [["Cd", "4a", 0, 0.2339, 0], ["B", "4a", 0, 0.1746, 0.3861], ["B", "8b", 0.1326, 0.369, 0.5853], ["B", "8b", 0.2354, 0.2342, 0.3323], ["O", "4a", 0, 0.3194, 0.504], ["O", "8b", 0.1157, 0.1726, 0.2766], ["O", "8b", 0.1437, 0.2962, 0.7543], ["O", "8b", 0.2431, 0.3258, 0.476], ["F", "4a", 0, 0.0378, 0.4976], ["F", "8b", 0.1299, 0.4614, 0.1021]], "relaxed_in": "r²SCAN", "starting_structure": "a guess, made by putting other elements into another crystal's structure, and relaxing or resizing it with learned potentials"}, "values": {"mean_charges_e": {"Cd": 1.55, "B": 2.45, "O": -1.61, "F": -0.85}, "mean_basin_volumes_Å3": {"Cd": 14.2, "B": 1.3, "O": 14.0, "F": 14.1}}, "ground_state": {"method": "r²SCAN", "program": "our DFT code", "energy_above_hull_meV_per_atom": 0, "magnetic_order": "none"}, "run_times": {"this_property": ["Our DFT code, r²SCAN single point with Bader charges (32 atoms, 128 k-points): 13 s on 16 vCPUs (AMD EPYC)."]}}